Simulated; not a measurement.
{"formula": "Ca5Sb3F", "space_group": "I4/mcm", "property": "infrared spectrum", "method": {"name": "r²SCAN+rVV10, from the harmonic vibrations at Γ and the Born charges, with the response to a field in r²SCAN", "program": "dft", "known_error": "In our tests of r²SCAN on 200 measured infrared and Raman lines of 41 crystals, half of the frequencies were within 1.6% and nine in ten within 7%, soft ones worst, but no intensity was compared with a measurement."}, "notes": ["By symmetry, the optical modes are 3A1g + 2B1g + 4B2g + 6Eg, seen in Raman spectra alone; 5A2u + 8Eu, seen in infrared spectra alone; and 2A1u + 3A2g + 3B1u + B2u, seen in neither.", "Only a few kinds of bond are examined in naming a mode's motion, so it may also stretch others.", "The lines are at their harmonic, transverse frequencies. Stability away from Γ wasn't calculated. Intensities are areas, averaged over directions and for a mole of the formula as it's written. A relative one has the largest as 100, and is null where symmetry forbids the line. Brackets give the direction of the field that is absorbed. Only the main shares of the kinetic energy are given.", "The values leave out spin–orbit coupling.", "The remaining notes are on the crystal's structure and ground state.", "Without spin–orbit coupling, a narrow gap in r²SCAN+rVV10 of a compound of Sb, Te, Hg or Tl can be too wide as well as too narrow.", "With spin–orbit coupling a gap in r²SCAN+rVV10 is usually too narrow, so it needn't be nearer the real one than the gap without."], "structure": {"cell": {"a": 8.442, "c": 13.827}, "sites": [["Ca", "4c", 0, 0, 0], ["Ca", "16l", 0.148, 0.648, 0.1411], ["Sb", "4a", 0, 0, 0.25], ["Sb", "8h", 0.3438, 0.8438, 0], ["F", "4b", 0, 0.5, 0.25]], "relaxed_in": "r²SCAN+rVV10", "starting_structure": "a guess, made by putting other elements into another crystal's structure, and relaxing or resizing it with learned potentials"}, "values": {"infrared_active_lines": 13, "strongest_line_cm-1": 140, "its_intensity_km_per_mol": 1026, "total_intensity_km_per_mol": 3459, "highest_polar_longitudinal_frequency_cm-1": 330, "lines": [{"frequency_cm-1": 54, "symmetry": "Eg", "relative_intensity": null, "raman_active": true, "kinetic_energy": "Sb 76%, Ca 22%"}, {"frequency_cm-1": 70, "symmetry": "Eu (⊥ c)", "relative_intensity": 27, "raman_active": false, "kinetic_energy": "Sb 86%"}, {"frequency_cm-1": 75, "symmetry": "Eg", "relative_intensity": null, "raman_active": true, "kinetic_energy": "Sb 83%"}, {"frequency_cm-1": 79, "symmetry": "A2g", "relative_intensity": null, "raman_active": false, "kinetic_energy": "Sb 89%"}, {"frequency_cm-1": 82, "symmetry": "A1u", "relative_intensity": null, "raman_active": false, "kinetic_energy": "Ca 100%"}, {"frequency_cm-1": 89, "symmetry": "B1g", "relative_intensity": null, "raman_active": true, "kinetic_energy": "Sb 73%, Ca 27%"}, {"frequency_cm-1": 91, "symmetry": "B1u", "relative_intensity": null, "raman_active": false, "kinetic_energy": "Sb 77%, Ca 23%"}, {"frequency_cm-1": 91, "symmetry": "A2u (∥ c)", "relative_intensity": 5, "raman_active": false, "kinetic_energy": "Sb 88%"}, {"frequency_cm-1": 94, "symmetry": "Eu (⊥ c)", "relative_intensity": 0, "raman_active": false, "kinetic_energy": "Sb 61%, Ca 38%"}, {"frequency_cm-1": 102, "symmetry": "A2g", "relative_intensity": null, "raman_active": false, "kinetic_energy": "Ca 65%, Sb 35%"}, {"frequency_cm-1": 104, "symmetry": "B2g", "relative_intensity": null, "raman_active": true, "kinetic_energy": "Sb 61%, Ca 34%"}, {"frequency_cm-1": 106, "symmetry": "B2u", "relative_intensity": null, "raman_active": false, "kinetic_energy": "Ca 100%"}, {"frequency_cm-1": 124, "symmetry": "A2u (∥ c)", "relative_intensity": 21, "raman_active": false, "kinetic_energy": "Ca 89%"}, {"frequency_cm-1": 124, "symmetry": "A1g", "relative_intensity": null, "raman_active": true, "kinetic_energy": "Sb 91%"}, {"frequency_cm-1": 124, "symmetry": "Eg", "relative_intensity": null, "raman_active": true, "kinetic_energy": "Ca 84%, Sb 16%"}, {"frequency_cm-1": 128, "symmetry": "B1g", "relative_intensity": null, "raman_active": true, "kinetic_energy": "Ca 73%, Sb 27%"}, {"frequency_cm-1": 128, "symmetry": "Eu (⊥ c)", "relative_intensity": 2, "raman_active": false, "kinetic_energy": "Ca 73%, Sb 24%"}, {"frequency_cm-1": 131, "symmetry": "A2g", "relative_intensity": null, "raman_active": false, "kinetic_energy": "Sb 76%, Ca 24%"}, {"frequency_cm-1": 140, "symmetry": "Eu (⊥ c)", "relative_intensity": 100, "raman_active": false, "kinetic_energy": "Ca 64%, Sb 35%"}, {"frequency_cm-1": 141, "symmetry": "Eg", "relative_intensity": null, "raman_active": true, "kinetic_energy": "Ca 93%"}, {"frequency_cm-1": 148, "symmetry": "B1u", "relative_intensity": null, "raman_active": false, "kinetic_energy": "Ca 78%, Sb 22%"}, {"frequency_cm-1": 149, "symmetry": "A2u (∥ c)", "relative_intensity": 37, "raman_active": false, "kinetic_energy": "Ca 74%, Sb 26%"}, {"frequency_cm-1": 167, "symmetry": "Eu (⊥ c)", "relative_intensity": 8, "raman_active": false, "kinetic_energy": "Ca 73%"}, {"frequency_cm-1": 181, "symmetry": "Eg", "relative_intensity": null, "raman_active": true, "kinetic_energy": "Ca 58%, F 22%, Sb 20%"}, {"frequency_cm-1": 192, "symmetry": "B2g", "relative_intensity": null, "raman_active": true, "kinetic_energy": "Ca 60%, Sb 35%"}, {"frequency_cm-1": 194, "symmetry": "A1u", "relative_intensity": null, "raman_active": false, "kinetic_energy": "Ca 100%"}, {"frequency_cm-1": 197, "symmetry": "Eu (⊥ c)", "relative_intensity": 21, "raman_active": false, "kinetic_energy": "Ca 85%"}, {"frequency_cm-1": 199, "symmetry": "A2u (∥ c)", "relative_intensity": 0, "raman_active": false, "kinetic_energy": "Ca 73%"}, {"frequency_cm-1": 205, "symmetry": "A1g", "relative_intensity": null, "raman_active": true, "kinetic_energy": "Ca 93%"}, {"frequency_cm-1": 220, "symmetry": "B2g", "relative_intensity": null, "raman_active": true, "kinetic_energy": "Ca 86%"}, {"frequency_cm-1": 221, "symmetry": "Eu (⊥ c)", "relative_intensity": 5, "raman_active": false, "kinetic_energy": "Ca 77%, F 21%"}, {"frequency_cm-1": 268, "symmetry": "Eg", "relative_intensity": null, "raman_active": true, "kinetic_energy": "F 70%, Ca 30%", "motion": "stretches Ca–F"}, {"frequency_cm-1": 273, "symmetry": "B1u", "relative_intensity": null, "raman_active": false, "kinetic_energy": "Ca 99%"}, {"frequency_cm-1": 274, "symmetry": "Eu (⊥ c)", "relative_intensity": 61, "raman_active": false, "kinetic_energy": "F 58%, Ca 41%", "motion": "stretches Ca–F"}, {"frequency_cm-1": 278, "symmetry": "A1g", "relative_intensity": null, "raman_active": true, "kinetic_energy": "Ca 97%"}, {"frequency_cm-1": 306, "symmetry": "A2u (∥ c)", "relative_intensity": 49, "raman_active": false, "kinetic_energy": "F 82%, Ca 18%", "motion": "stretches Ca–F"}, {"frequency_cm-1": 309, "symmetry": "B2g", "relative_intensity": null, "raman_active": true, "kinetic_energy": "F 81%, Ca 19%", "motion": "stretches Ca–F"}]}, "ground_state": {"method": "r²SCAN+rVV10", "program": "dft", "energy_above_hull_meV_per_atom": 0, "magnetic_order": "none"}, "notes_on_the_results": {"notes": ["The Born charges, as means over directions and each element's atoms, are 2.34 for Ca, −3.18 for Sb and −2.14 for F."]}, "run_times": {"this_property": ["r²SCAN+rVV10 finite-difference Γ-point phonons with their ground state (18 atoms, 75 k-points): 80 s on 16 vCPUs (AMD EPYC).", "r²SCAN DFPT permittivity and Born charges with their ground state (18 atoms, 75 k-points, 7×7×7 k-mesh for the density and further k-points of its own for the field's response): 2.5 min on 16 vCPUs (AMD EPYC).", "Together these used 62 vCPU-minutes."]}}